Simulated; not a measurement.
{"material": "P6₃/mmc Zr(10-10) on P6₃/mmc MnTe(10-12)", "family": "metals on semiconductors and insulators", "design": {"substrate": "MnTe", "film": "Zr", "fit": 1}, "method": "One abrupt interface between two stoichiometric slabs in vacuum, at 0 K, with the film strained to the substrate. Indices are on the axes of each space group's standard setting. Each crystal was relaxed beforehand in r²SCAN+rVV10 in VASP. The learned potential PET-MAD ranked its faces and endings, and with D3 chose the arrangement, and but for magnetic metals and some other magnets set the film's thinning and inner displacements and each slab's far face, which DFT holds as they are. r²SCAN+rVV10 in our DFT code (PAW, 480 eV, dipole correction) relaxed up to 6 Å on each side of the interface, and the same atoms of each slab alone, for up to three pairs of endings. The values are those of the pair with the highest work of separation less the cost of its two cuts, which is the potential's less what the bare slabs gain in DFT. Band edges are those of the unstrained bulk crystals in HSE06, plus any spin–orbit shift from r²SCAN in VASP, lined up by the atoms' potentials in each slab's middle, and followed to the interface along any field there.", "check_against_measurements": {"summary": "The barriers were compared with published measurements on 249 pairs, whatever face was measured and with a pair's two barriers related by its measured gap, and were 0.45 eV off for electrons and 0.53 for holes (root mean square), with the largest misses on wide gaps. Their differences between two substrates under one metal beat predicting none, though for electrons only narrowly without the gaps of over 5 eV, but those between two metals on one substrate didn't: they were 0.44 eV off against 0.38, though 70% of those measured at 0.2 eV or more had the right sign. The works were compared with those of 62 pairs, mostly from liquid drops on ceramics or glass and then raised by 28% (the median by which the solid metals' calculated surface energies exceed their liquids' measured surface tensions), and were 0.76 J/m² too high on average, most of all on nitrides, SiC and diamond, and their differences were worse than predicting none (1.04 against 0.54 J/m²). The dipole is unchecked. Where two metals' barriers were calculated to differ by 0.65 eV or more, the measured difference was typically a third of that, so a ranking of metals is the calculation's, and may not hold in real contacts. The 25 electron barriers that were calculated at 0.6 eV or less, with 1.5 eV or more for holes, were 0.5 eV too low on average. About a fifth of the library was added after this comparison: most of its magnets, ordered alloys and semimetals, every crystal of over 24 atoms, and those with Pr, Nd or a noble gas. Eleven electron barriers with those metals, seven of them Cr's, were then 0.77 eV off, or 0.43 without Cr on BN, which was 2.2 eV too low. Three more were stopped unfinished.", "properties": {"electron barrier": {"bar": "missed, with an error in a change of substrate of 0.63 eV, against a bar of 0.40 and 1.31 for predicting no change", "least_change_taken_as_resolved": "0.65 eV"}, "hole barrier": {"bar": "missed, with an error in a change of substrate of 0.80 eV, against a bar of 0.40 and 1.71 for predicting no change", "least_change_taken_as_resolved": "0.8 eV"}}, "failed": {"a barrier's change between two metals on one substrate": "an error of 0.44 eV, against a bar of 0.40 and 0.38 for predicting no change", "work of separation": "an error in a change of 1.04 J/m², against a bar of 0.45 and 0.54 for predicting no change"}}, "known_limit": "Against measurements of liquid metals on crystals with a gap, this method's works of separation did worse than predicting no change. They are those of ideal, clean faces, and can be many times the measured ones, above all on diamond, SiC and nitrides.", "warnings": ["HSE06 can miss a magnet's gap by over 1 eV. It makes those of iron(III)'s and chromium(III)'s oxides too wide, and those of manganese(II)'s compounds too narrow.", "Nothing tests how far the two crystals would react in time, or whether this interface could be grown. Other faces, endings or oxygen contents can give very different values."], "caution": "Some of these results are doubtful; see the notes after them.", "substrate": {"formula": "MnTe", "space_group": "P6_3/mmc", "lattice_lengths_A": [4.113, 4.113, 6.571], "face": "(10-12)", "cells_in_the_ending": 1, "outer_planes_before_relaxing": "Te, Mn₂ at 0.4 Å, Te at 0.8 Å, Te at 2.4 Å", "on_the_relaxed_bare_face": "each element's outermost atom lies at a depth of 0.0 Å for Te and 0.6 Å for Mn", "space_group_note": "The group is that without the spins. The cell was relaxed in a magnetic order of lower symmetry.", "hse06_gap_eV": 1.07, "r2scan_rvv10_gap_without_spin_orbit_coupling_eV": 0.75, "spin_orbit_coupling_included": true, "bare_ionisation_energy_eV": 4.63, "bare_electron_affinity_eV": 3.57}, "film": {"formula": "Zr", "space_group": "P6_3/mmc", "lattice_lengths_A": [3.236, 3.236, 5.14], "face": "(10-10)", "cells_in_the_ending": 1, "outer_planes_before_relaxing": "Zr, Zr at 0.9 Å, Zr at 2.8 Å", "note": "The lattice lengths are the unstrained crystal's, and the bare levels the strained film's.", "bare_work_function_eV": 3.74}, "fit": "5 cells of Zr(10-10) on 2 of MnTe(10-12), with [2-423] along [1-210], in 79.7 Å² and 130 atoms; the film is strained by +0.0% and −4.2% in the plane and +2.1% along its normal", "values": {"electron_barrier_eV": 0.51, "hole_barrier_eV": 0.55, "work_of_separation_J_per_m2": 2.28, "shortest_distance_across_A": 2.71, "interface_dipole_eV": -0.34}, "standard_errors": {}, "definitions": {"electron_barrier_eV": "The substrate's conduction edge less the Fermi level.", "hole_barrier_eV": "The Fermi level less the substrate's valence edge.", "work_of_separation_J_per_m2": "The energy to part the interface into two relaxed slabs, with the film still strained.", "shortest_distance_across_A": "The shortest distance between an atom of the substrate and one of the film.", "interface_dipole_eV": "How far joining raises the film's levels against the substrate's, from where a common vacuum level puts them."}, "search": ["the learned potential PET-MAD, with D3's dispersion, relaxed 32 placings, and has a work of separation of 1.94 J/m² for this one", "MnTe ends, before relaxing and in one cell of its face, in Te, Mn₂ at 0.4 Å, Te at 0.8 Å, Te at 2.4 Å", "Zr ends, before relaxing and in one cell of its face, in Zr, Zr at 0.9 Å, Zr at 2.8 Å", "the potential has no spin, and was given Mg in place of Mn"], "other_endings": [], "bonding": "shortest distance across 2.71 Å (Zr–Mn, the film's atom first); contacts within 1.17 times their covalent radii and 0.7 Å of both atoms' shortest: Zr–Mn 22.6 per nm² at 2.71–3.47 Å, Zr–Te 16.3 per nm² at 2.92–3.23 Å", "magnetism": ["bulk MnTe is antiferromagnetic, with 4.3 µB on Mn, which came lowest from 6 collinear starts in VASP's r²SCAN before it was relaxed, by 33 meV for each magnetic atom; longer and non-collinear orders weren't tried, and the real crystal's may differ", "in our DFT code's spheres, which differ from VASP's, its magnetic atoms nearest the interface have 4.0 to 4.2 µB on Mn, against 4.3 to 4.4 µB on Mn at the bare face; inside the slab they have 4.3 to 4.4 µB on Mn", "MnTe's cells are counted as magnetic ones, and its slab's moments needn't cancel", "MnTe's spin–orbit shifts are for one arbitrary direction of its spins", "with spins started as in the bulk, the joined cell has −4.5 µB, and its parts 0.0"], "moments_of_the_structures_atoms_bohr_magnetons": [-0.03, 4.4, -4.45, -0.0, 0.01, 4.43, -4.41, -0.01, 0.0, 4.37, -4.37, -0.0, 0.0, 4.36, -4.35, -0.0, -0.0, 4.35, -4.35, 0.0, -0.0, 4.35, -4.35, -0.0, 0.0, 4.35, -4.34, -0.0, -0.0, 4.37, -4.37, 0.01, -0.0, 4.33, -4.35, -0.03, -0.01, 4.18, -4.31, -0.01, -0.03, 4.4, -4.45, -0.0, 0.01, 4.43, -4.41, -0.01, 0.0, 4.37, -4.37, -0.0, 0.0, 4.36, -4.35, -0.0, 0.0, 4.35, -4.35, 0.0, -0.0, 4.35, -4.35, -0.0, 0.0, 4.35, -4.36, 0.0, -0.0, 4.37, -4.3, 0.01, -0.0, 4.39, -4.37, -0.02, 0.02, 4.01, -3.95, -0.0, -0.23, -0.08, -0.05, -0.0, -0.01, -0.01, -0.01, -0.0, 0.04, -0.07, -0.22, -0.08, -0.04, 0.0, -0.0, 0.01, -0.03, -0.01, -0.1, 0.07, -0.21, -0.07, -0.05, -0.0, -0.02, 0.0, 0.04, 0.02, -0.11, -0.05, -0.22, -0.08, -0.05, 0.01, -0.01, 0.0, -0.0, -0.02, 0.13, -0.12, -0.22, -0.08, -0.05, -0.0, -0.01, 0.0, -0.0, -0.06, -0.35, -0.03], "structure": {"cell_A": [[-8.225, 0.0, 0.0], [-4.113, -9.691, 0.0], [0.0, 0.0, 51.2]], "symbols": "Te Mn Mn Te Te Mn Mn Te Te Mn Mn Te Te Mn Mn Te Te Mn Mn Te Te Mn Mn Te Te Mn Mn Te Te Mn Mn Te Te Mn Mn Te Te Mn Mn Te Te Mn Mn Te Te Mn Mn Te Te Mn Mn Te Te Mn Mn Te Te Mn Mn Te Te Mn Mn Te Te Mn Mn Te Te Mn Mn Te Te Mn Mn Te Te Mn Mn Te Zr Zr Zr Zr Zr Zr Zr Zr Zr Zr Zr Zr Zr Zr Zr Zr Zr Zr Zr Zr Zr Zr Zr Zr Zr Zr Zr Zr Zr Zr Zr Zr Zr Zr Zr Zr Zr Zr Zr Zr Zr Zr Zr Zr Zr Zr Zr Zr Zr Zr", "substrate_atoms": 80, "positions_from_the_learned_potential_A": [[-6.17, -6.81, 6.82], [-6.17, -4.06, 7.63], [-8.22, -8.64, 7.46], [-6.17, -1.22, 7.58], [-4.11, -4.36, 9.51], [-8.22, -1.49, 9.79], [-6.17, -6.47, 9.76], [-8.22, -8.38, 10.33], [-6.17, -1.8, 12.01], [-6.17, -8.63, 12.42], [-8.23, -3.79, 12.42], [-6.17, -5.77, 12.82], [-4.11, -8.87, 14.43], [-8.23, -6.02, 14.83], [-6.17, -1.17, 14.83], [-8.23, -3.16, 15.23], [-6.17, -6.26, 16.84], [-6.17, -3.4, 17.25], [-8.23, -8.24, 17.25], [-6.17, -0.54, 17.65], [-4.11, -3.64, 19.26], [-8.23, -0.78, 19.66], [-6.17, -5.63, 19.66], [-8.23, -7.61, 20.06], [-6.17, -1.02, 21.67], [-6.17, -7.85, 22.08], [-8.23, -3.01, 22.08], [-6.17, -4.99, 22.48], [-4.11, -8.09, 24.09], [-8.23, -5.24, 24.49], [-6.17, -0.39, 24.49], [-8.23, -2.44, 24.98], [-6.13, -5.56, 26.77], [-6.25, -2.68, 26.96], [-8.27, -7.65, 27.01], [-6.18, -9.56, 27.22], [-3.94, -2.66, 30.21], [-6.9, -0.27, 30.29], [-6.25, -5.24, 29.61], [-8.12, -7.41, 30.03], [-10.28, -6.81, 6.82], [-2.06, -4.06, 7.63], [-4.11, -8.64, 7.46], [-2.06, -1.22, 7.58], [-8.22, -4.36, 9.51], [-4.11, -1.49, 9.79], [-10.28, -6.47, 9.76], [-4.11, -8.38, 10.33], [-2.06, -1.8, 12.01], [-10.28, -8.63, 12.42], [-4.11, -3.79, 12.42], [-10.28, -5.77, 12.82], [-8.23, -8.87, 14.43], [-4.11, -6.02, 14.83], [-2.06, -1.17, 14.83], [-4.11, -3.16, 15.23], [-10.28, -6.26, 16.84], [-2.06, -3.4, 17.25], [-4.11, -8.24, 17.25], [-2.06, -0.54, 17.65], [-8.23, -3.64, 19.26], [-4.11, -0.78, 19.66], [-10.28, -5.63, 19.66], [-4.11, -7.61, 20.06], [-2.06, -1.02, 21.67], [-10.28, -7.85, 22.08], [-4.11, -3.01, 22.08], [-10.28, -4.99, 22.48], [-8.23, -8.09, 24.09], [-4.11, -5.24, 24.49], [-2.06, -0.39, 24.49], [-4.11, -2.45, 25.06], [-10.28, -5.53, 26.9], [-1.99, -2.69, 27.01], [-4.04, -7.69, 26.96], [-10.26, -9.62, 27.55], [-8.12, -2.95, 29.31], [-5.93, -9.38, 29.84], [-10.03, -5.02, 29.84], [-4.02, -7.18, 29.96], [-3.96, -2.58, 44.38], [-7.66, -9.36, 43.36], [-5.19, -1.61, 41.62], [-8.89, -8.4, 40.56], [-3.96, -2.58, 38.77], [-7.66, -9.36, 37.73], [-5.19, -1.57, 35.93], [-8.75, -8.32, 34.69], [-3.85, -2.57, 33.42], [-3.97, -0.07, 31.93], [-7.25, -6.45, 44.38], [-6.83, -3.55, 43.36], [-8.48, -5.49, 41.62], [-8.07, -2.58, 40.56], [-7.25, -6.45, 38.77], [-6.84, -3.55, 37.73], [-8.51, -5.54, 35.96], [-8.09, -2.61, 34.88], [-7.09, -6.34, 32.71], [-6.47, -3.13, 31.94], [-6.42, -0.64, 44.38], [-10.12, -7.42, 43.36], [-11.77, -9.36, 41.62], [-3.13, -6.46, 40.56], [-6.43, -0.64, 38.77], [-10.13, -7.43, 37.73], [-11.72, -9.34, 35.99], [-3.26, -6.55, 34.75], [-6.71, -0.46, 33.28], [-10.16, -7.39, 32.09], [-9.71, -4.51, 44.38], [-1.08, -1.61, 43.36], [-2.72, -3.55, 41.62], [-2.31, -0.64, 40.56], [-9.72, -4.52, 38.77], [-1.08, -1.61, 37.73], [-2.73, -3.59, 35.99], [-2.19, -0.61, 34.85], [-9.54, -4.69, 33.31], [-1.22, -1.91, 31.88], [-4.78, -8.39, 44.38], [-4.37, -5.49, 43.36], [-6.01, -7.42, 41.62], [-5.6, -4.52, 40.56], [-4.78, -8.39, 38.77], [-4.37, -5.49, 37.73], [-6.02, -7.42, 35.88], [-5.66, -4.5, 34.88], [-4.98, -8.47, 32.62], [-4.18, -5.15, 32.03]], "relaxed_positions_A": [[-6.17, -6.81, 6.82], [-6.17, -4.06, 7.63], [-8.22, -8.64, 7.46], [-6.17, -1.22, 7.58], [-4.11, -4.36, 9.51], [-8.22, -1.49, 9.79], [-6.17, -6.47, 9.76], [-8.22, -8.38, 10.33], [-6.17, -1.8, 12.01], [-6.17, -8.63, 12.42], [-8.23, -3.79, 12.42], [-6.17, -5.77, 12.82], [-4.11, -8.87, 14.43], [-8.23, -6.02, 14.83], [-6.17, -1.17, 14.83], [-8.23, -3.16, 15.23], [-6.17, -6.26, 16.84], [-6.17, -3.4, 17.25], [-8.23, -8.24, 17.25], [-6.17, -0.54, 17.65], [-4.11, -3.64, 19.26], [-8.23, -0.78, 19.66], [-6.17, -5.63, 19.66], [-8.23, -7.61, 20.06], [-6.17, -1.02, 21.67], [-6.17, -7.85, 22.08], [-8.23, -3.01, 22.08], [-6.17, -4.99, 22.48], [-4.11, -8.09, 24.09], [-8.23, -5.24, 24.49], [-6.17, -0.39, 24.49], [-8.23, -2.4, 24.87], [-6.15, -5.49, 26.65], [-6.23, -2.59, 26.83], [-8.33, -7.59, 26.85], [-6.21, -9.54, 27.21], [-4.01, -2.6, 30.07], [-7.19, -0.28, 30.36], [-6.2, -5.18, 29.44], [-8.19, -7.38, 29.71], [-10.28, -6.81, 6.82], [-2.06, -4.06, 7.63], [-4.11, -8.64, 7.46], [-2.06, -1.22, 7.58], [-8.22, -4.36, 9.51], [-4.11, -1.49, 9.79], [-10.28, -6.47, 9.76], [-4.11, -8.38, 10.33], [-2.06, -1.8, 12.01], [-10.28, -8.63, 12.42], [-4.11, -3.79, 12.42], [-10.28, -5.77, 12.82], [-8.23, -8.87, 14.43], [-4.11, -6.02, 14.83], [-2.06, -1.17, 14.83], [-4.11, -3.16, 15.23], [-10.28, -6.26, 16.84], [-2.06, -3.4, 17.25], [-4.11, -8.24, 17.25], [-2.06, -0.54, 17.65], [-8.23, -3.64, 19.26], [-4.11, -0.78, 19.66], [-10.28, -5.63, 19.66], [-4.11, -7.61, 20.06], [-2.06, -1.02, 21.67], [-10.28, -7.85, 22.08], [-4.11, -3.01, 22.08], [-10.28, -4.99, 22.48], [-8.23, -8.09, 24.09], [-4.11, -5.24, 24.49], [-2.06, -0.39, 24.49], [-4.11, -2.4, 24.96], [-10.3, -5.48, 26.59], [-1.98, -2.67, 26.92], [-4.07, -7.64, 26.9], [-10.29, -9.56, 27.42], [-8.13, -2.75, 29.05], [-5.95, -9.11, 29.84], [-9.06, -4.83, 30.51], [-4.04, -7.13, 29.82], [-3.96, -2.55, 44.23], [-7.66, -9.33, 43.21], [-5.2, -1.58, 41.47], [-8.9, -8.37, 40.41], [-3.97, -2.55, 38.62], [-7.67, -9.33, 37.58], [-5.16, -1.53, 35.86], [-8.67, -8.22, 34.41], [-4.01, -2.47, 33.29], [-3.99, -0.0, 31.67], [-7.25, -6.42, 44.23], [-6.84, -3.52, 43.21], [-8.49, -5.46, 41.47], [-8.07, -2.55, 40.41], [-7.26, -6.42, 38.62], [-6.84, -3.52, 37.58], [-8.58, -5.48, 35.88], [-8.08, -2.53, 34.84], [-7.0, -6.37, 32.26], [-6.65, -3.26, 31.69], [-6.43, -0.61, 44.23], [-10.13, -7.39, 43.21], [-11.78, -9.33, 41.47], [-3.14, -6.43, 40.41], [-6.44, -0.61, 38.62], [-10.13, -7.4, 37.58], [-11.68, -9.3, 35.85], [-3.29, -6.56, 34.5], [-6.65, -0.48, 33.16], [-10.17, -7.39, 31.9], [-9.72, -4.49, 44.23], [-1.08, -1.58, 43.21], [-2.73, -3.52, 41.47], [-2.32, -0.61, 40.41], [-9.73, -4.49, 38.62], [-1.09, -1.58, 37.58], [-2.81, -3.59, 35.78], [-2.21, -0.61, 34.73], [-9.42, -4.65, 33.19], [-1.36, -1.88, 31.63], [-4.78, -8.36, 44.23], [-4.37, -5.46, 43.21], [-6.02, -7.39, 41.47], [-5.61, -4.49, 40.41], [-4.79, -8.36, 38.62], [-4.38, -5.46, 37.58], [-6.02, -7.41, 35.78], [-5.81, -4.53, 34.59], [-4.99, -8.5, 32.51], [-3.98, -5.0, 31.82]], "largest_force_eV_per_A": 0.059}, "notes_on_the_results": {"warnings": ["The joined cell has rearranged, moving an atom of Mn in MnTe by 3.3 Å, and another search could end elsewhere.", "The crystals have begun to react or mix, and the values include that. These atoms have lost at least half of their shortest bonds to their own crystal, and are bonded to the other: 1 Te of MnTe (from Mn to Zr) and 1 Mn of MnTe (from Te to Zr)."]}, "run_times": ["structure search with the learned potential PET-MAD and D3 (130 atoms): 222 s on 16 vCPUs (AMD EPYC).", "r²SCAN+rVV10 potentials and edges of a bulk crystal in our DFT code (4 atoms): 6 s on 16 vCPUs (AMD EPYC).", "HSE06 band edges of a bulk crystal in our DFT code (4 atoms): 14 s on 16 vCPUs (AMD EPYC).", "r²SCAN+rVV10 relaxation of a slab in our DFT code, 4 runs (50 to 130 atoms): 98 to 3,852 s each on 16 vCPUs (AMD EPYC, Intel Xeon).", "r²SCAN+rVV10 single point of a slab in our DFT code (130 atoms): 1,409 s on 60 vCPUs (Intel Xeon).", "r²SCAN+rVV10 single point of a slab in our DFT code, 2 runs (50 to 80 atoms): 54 to 122 s each on 16 vCPUs (AMD EPYC)."]}